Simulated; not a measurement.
{"reaction": "WH(CH3O)Cp2 + CH3OH → W(CH3O)2Cp2 + H2", "what": "Protolysis in the gas: the CH3O of CH3OH takes the place of H on W, and that leaves with its H.", "abbreviations": {"Cp": "cyclopentadienyl, C5H5"}, "about": "One reaction of two uncharged molecules in the gas. The first is a precursor for atomic layer or chemical vapour deposition, a fragment of one or the product of its earlier exchanges, and the other a co-reactant, etchant, by-product or radical that it may meet. Such reactions run where doses overlap, and are only analogues of those on a surface. The reaction was listed by rule, so the same pair may react faster in another way, and its molecules may never have been made. Each is taken as a monomer, though some, such as BH3 and many of Al's, dimerise. Formulas show which atoms are joined, and no multiple bonds.", "method": {"program": "PySCF 2.15.1, in Gaussian basis sets with density fitting. Elements beyond Kr have scalar-relativistic core potentials, and lighter ones no relativity.", "search": "The learned potential OrbMol-v2 searched each molecule's shapes, conformers and spins. It sought the path from random guesses with the bonds half made, and by drawing the free molecules together, and followed each saddle down on both sides. Isomers of one complex are taken to interconvert freely.", "structures": "The lowest few forms of each molecule and the lowest path's saddles were relaxed in ωB97X-D3(BJ), in def2-TZVP with def2-SVP on C and H. So were that path's intermediates, and the reactants' complex and the deepest one where the potential binds them by over 34 kJ/mol, in one whole spin. That functional also gave the harmonic vibrations (by finite differences), the dipoles, the Mayer bond orders and the Hirshfeld charges, whose free atoms are spherical, spin-restricted Hartree–Fock ones.", "energies": "Single points on those structures in def2-TZVPD, with no counterpoise correction. ωB97M-V is the main method, and each molecule has the spin that is lowest in it. Open shells are unrestricted, and so is a singlet saddle, pair's complex or molecule with a partly filled d shell, where ωB97X-D3(BJ) finds that lower. Those states were tested for stability only in that functional, from which the others start. The d⁰ molecules of Cr, Ru and Os were tested too, unless a doubt says otherwise, but are taken as open shells only where all four functionals prefer that by 8 kJ/mol or more, since exact exchange favours it. Other singlet molecules are restricted and untested. r²SCAN has no exact exchange, and usually puts barriers too low. Spin–orbit coupling is left out, but for the levels of free O, OH and halogen atoms, which are from separate first-order PBE0 runs in our DFT code.", "thermal_terms": "Ideal gases at 1 bar, of rigid rotors with unscaled harmonic vibrations, each in one conformer. The entropy of modes under about 100 cm⁻¹ is damped by Grimme's formula. All the methods share these terms.", "rates": "Transition-state theory from the free reactants over each saddle, with Eckart's tunnelling. That is in series with their meeting, as hard spheres 5 Å across, and with the products' parting, by detailed balance with such a meeting (or for a single product, with its falling apart at kT/h). They're forward rates, in the limit of high pressure, with any complex in a steady state. An error of 10 kJ/mol changes one eightfold at 300 °C. The shared entropies' error can be tenfold too, and isn't in the spread."}, "known_errors": ["Against measurements on small molecules, ωB97M-V missed three of our five marks. Its reaction enthalpies are off by 7 kJ/mol on average (8%) in 27 cases with no transition metal, which passed, and by 20 (24%) in 14 with one, which missed. Its 16 rates of abstraction are off threefold on average, which passed. Its 12 other rates are off twentyfold, and their changes between like cases by 106%, which missed. The worst are its only two of transition metals: Ti(NMe2)4 with NH3 is ten million times too slow, for no known reason, and Fe(CO)4 with H2, which changes spin, 20,000 times too fast. Its 20 activation energies are off by 7 kJ/mol (42%), which missed. In that order CCSD(T), which lacks that Ti case, is off by 6%, 16%, elevenfold, eightfold and 21%. Four more cases have no calculated rate. Nearly all the rates are of silanes and germanes, and none is of Mo, W, Ru, Rh or Ir, nor of an exchange between centres, a silylation, an addition to an oxo or a transfer of O.", "In 47 random cases with a rate, most of them small, a separate search from other random starts gave one over ten times higher in 1 (2%), by 300,000 times, and over ten times lower in 2.", "DFT refines only the potential's lowest saddle for a stage, unless that fails. "], "molecules": {"WH(CH3O)Cp2": {"spin": "singlet", "reacting_bonds": ["W–H 1.69 Å, order 0.90"], "charges_e": ["W +0.33"], "dipole_D": 2.31, "symmetry_number": 1}, "CH3OH": {"spin": "singlet", "reacting_bonds": ["H–O 0.96 Å, order 0.98"], "dipole_D": 1.78, "symmetry_number": 1}, "W(CH3O)2Cp2": {"spin": "singlet", "reacting_bonds": ["W–O 2.02 Å, order 0.87"], "charges_e": ["W +0.45"], "dipole_D": 3.16, "symmetry_number": 1}, "H2": {"spin": "singlet", "reacting_bonds": ["H–H 0.76 Å, order 1.00"], "dipole_D": 0.0, "symmetry_number": 2}}, "reaction_enthalpy_at_298_K_kJ_mol": {"ωB97M-V": 4.2, "PW6B95-D3(BJ)": -1.0, "PBE0-D3(BJ)": 11.9, "r²SCAN-D4": -10.9, "range": "22.8 kJ/mol, of values near zero", "signs": "differ"}, "of_which_zero_point_kJ_mol": -18.5, "reaction_entropy_at_298_K_J_mol_K": -56.4, "ωB97M-V_reaction_free_energy_at_1_bar_kJ_mol": {"100 °C": 25.3, "200 °C": 30.6, "300 °C": 35.5, "400 °C": 40.1}, "paths": [{"whole_spin": "singlet", "tries": 200, "path": "The lowest found. A lower one may exist.", "stages": [{"saddle_between": "the reactants' complex and the products' complex, by descents on the potential, whose saddle is like this one", "imaginary_mode_cm-1": "1309i", "enthalpy_over_the_free_reactants_at_298_K_kJ_mol": {"ωB97M-V": 207.2, "PW6B95-D3(BJ)": 214.4, "PBE0-D3(BJ)": 201.5, "r²SCAN-D4": 179.1, "range": "35.3 kJ/mol, 18% of their mean size", "signs": "agree"}, "of_which_zero_point_kJ_mol": -14.0, "entropy_at_298_K_J_mol_K": -145.4, "parting": ["W–H 1.91 Å, order 0.49", "H–O 1.22 Å, order 0.37"], "forming": ["W–O 2.07 Å, order 0.61", "H–H 1.04 Å, order 0.42"], "other_bonds_between_the_two": ["W–H 2.00 Å, order 0.22"], "charge_on_the_first_reactants_atoms_e": 0.0, "structure_Å": "W 0.00 0.00 0.00; C 1.54 -0.62 -2.50; H 0.65 -0.22 -3.01; H 2.38 0.07 -2.67; H 1.81 -1.59 -2.96; O 1.34 -0.81 -1.12; C 0.60 1.60 1.67; H 1.11 1.35 2.60; C -0.79 1.62 1.49; H -1.53 1.40 2.25; C -1.06 1.90 0.10; H -2.04 2.06 -0.35; C 0.23 2.06 -0.57; H 0.40 2.39 -1.60; C 1.25 1.86 0.43; H 2.32 1.87 0.27; C 1.16 -2.60 1.09; H 1.61 -2.91 0.15; C 0.56 -3.41 2.01; H 0.43 -4.49 1.93; C 0.13 -2.60 3.14; H -0.39 -2.97 4.03; C 0.48 -1.30 2.90; H 0.29 -0.47 3.58; C 1.12 -1.19 1.56; H 2.11 -0.73 1.56; H -0.98 -0.10 -1.63; C -2.21 -2.34 0.66; H -3.28 -2.43 0.43; H -2.06 -2.33 1.75; H -1.66 -3.20 0.25; O -1.73 -1.12 0.12; H -1.56 -0.72 -1.03"}], "lowest_complexes_found": [{"what": "the reactants' complex", "enthalpy_over_the_free_reactants_at_298_K_kJ_mol": {"ωB97M-V": -46.3, "PW6B95-D3(BJ)": -43.6, "PBE0-D3(BJ)": -44.5, "r²SCAN-D4": -44.1, "range": "2.7 kJ/mol, 6% of their mean size", "signs": "agree"}, "entropy_at_298_K_J_mol_K": -146.7, "parting": ["W–H 1.69 Å, order 0.88", "H–O 0.99 Å, order 0.92"], "forming": ["W–O 3.89 Å, order 0.04", "H–H 2.59 Å, order 0.00"], "charge_on_the_first_reactants_atoms_e": 0.11}]}], "rates": {"°C": [100, 200, 300, 400], "log10_rate_constant_cm3_per_molecule_and_s": {"ωB97M-V": [-42.5, -36.5, -32.6, -29.7], "PW6B95-D3(BJ)": [-43.5, -37.3, -33.2, -30.3], "PBE0-D3(BJ)": [-41.7, -35.9, -32.0, -29.3], "r²SCAN-D4": [-38.6, -33.4, -30.0, -27.5], "range": [4.9, 3.9, 3.2, 2.8]}, "ωB97M-V_log10_chance_per_collision": [-33.1, -27.2, -23.3, -20.5], "ωB97M-V_limited_at_300_°C_by": "a saddle", "ωB97M-V_tunnelling_factor_at_the_highest_saddle": [4.0, 2.1, 1.6, 1.4]}, "run_times": ["search over shapes, conformers and spins, with the learned potential OrbMol-v2, 2 runs (27 to 31 atoms): 166 to 269 s each on 16 vCPUs (AMD EPYC, Intel Xeon).", "ωB97X-D3(BJ) relaxations and vibrations, and single points in four functionals, in PySCF, 2 runs (27 to 31 atoms): 4,128 to 9,407 s each on 16 vCPUs (AMD EPYC).", "search over shapes, conformers and spins, with the learned potential OrbMol-v2, 2 runs (2 to 6 atoms): 12 s each on 4 vCPUs (AMD EPYC, Intel Xeon).", "ωB97X-D3(BJ) relaxations and vibrations, and single points in four functionals, in PySCF, 2 runs (2 to 6 atoms): 8 to 31 s each on 4 vCPUs (AMD EPYC).", "search for a reaction's path, with the learned potential OrbMol-v2, 2 runs (33 atoms): 1,374 to 1,506 s each on 16 vCPUs (Intel Xeon).", "ωB97X-D3(BJ) saddle search and vibrations, and single points in four functionals, in PySCF (33 atoms): 5,098 s on 16 vCPUs (AMD EPYC).", "ωB97X-D3(BJ) relaxation of a complex, its vibrations, and single points in four functionals, in PySCF (33 atoms): 5,075 s on 16 vCPUs (AMD EPYC)."]}